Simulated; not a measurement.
{"property": "ideal shear strength", "host": "W", "host_structure": "A15", "load": "shear on (0 1 1) along [1 0 0]", "series": ["Ideal strengths of A15 W", "The ideal strength of A15 crystals in shear on (0 1 1) along [1 0 0]"], "definition": "The crystal's (0 1 1) planes, whose normal is z, are sheared evenly towards [1 0 0], which is x, with its atoms and the other five stresses relaxed. The ideal strength is the first peak of the true stress against the engineering strain, along a path that keeps the cell's periodicity and the symmetry that the load leaves. It is an upper bound for a crystal with no defects, and real ones usually fail far below it.", "method": "r²SCAN, PBEsol and RPBE each relaxed the crystal and followed its own path, in VASP 6.6.1 (a patched build), in a cell of 8 atoms with 686 k-points and Methfessel–Paxton smearing of 0.2 eV. All values are from plane waves to 600 eV and the PAW dataset W_sv_GW. Stresses were corrected for the basis's Pulay stress. An optimiser of ours relaxed whatever the load's symmetry leaves free, until what was left should change the stress by about 1% or 0.02 GPa, though a point, even the peak, can be some 6% high where the crystal is about to give way. The highest point was then nudged, within that symmetry, and relaxed again more tightly. A fall of under 2% or 0.12 GPa isn't counted as a peak. The peak is the highest calculated point, so its strain can be off by half a step, and its stress can be about 2% low. The runs had no spin, and at the highest stress a start from parallel moments found no lower state. r²SCAN's path was tested near its highest stress, and further back if it was unstable there. The test took the phonons by finite displacements (Phonopy), at the 2 wavevectors of a supercell of 16 atoms with 168 k-points, and long waves in every direction from the elastic constants under that stress. It misses instabilities at other wavevectors, and any that has healed by that strain. Wavevectors are in the conventional cell's reciprocal vectors. There is no spin–orbit coupling, zero-point motion or temperature.", "known_errors": "On the cases calculated so far, the main method missed its check against published measurements, most of them taken from abstracts or at second hand: a crystal's lowest limit in shear differed from the stress at an indenter's first pop-in by 38% (1.9 GPa) at the median of 22 crystals, and was the higher in 12, and the order was right in 83% of the pairs whose measurements differ by over 30%. In a sample of cases, a finer k-mesh with less smearing moved most peaks by under 1%, but several metals' by up to 7%. Where a curve pauses, the mesh can also decide whether that pause counts as the first peak, and so change the value severalfold. Single points in a second code, our DFT code, on the same structures gave most peak stresses within 2%, and all over 1 GPa within 6%. A metal's first slope is less certain than its peak. ", "peak_stress_GPa": {"r2SCAN": 21.6, "PBEsol": 20.2, "RPBE": 19.1}, "agreement": "The methods span 2.5 GPa, or 12% of their mean size.", "strain_at_the_peak_percent": {"r2SCAN": 25.8, "PBEsol": 24.5, "RPBE": 24.5}, "how_the_path_ends": {"r2SCAN, PBEsol and RPBE": "The stress passes through a smooth peak."}, "earlier_instability": "In r²SCAN no tested phonon or long wave is clearly unstable at a strain of 24.5%, where the stress is 100% of its highest.", "peak_stress_over_modulus_under_this_load_r2SCAN": 0.199, "unstrained_crystal": {"space_group": "Pm-3n (223)", "conventional_cell_to_which_the_indices_refer": {"r2SCAN": {"a_ang": 5.051}, "PBEsol": {"a_ang": 5.032}, "RPBE": {"a_ang": 5.098}}, "modulus_under_this_load_from_the_elastic_constants_r2SCAN_GPa": 108, "the_same_from_a_parabola_through_the_path's_first_three_points_r2SCAN_GPa": 108, "structure_r2SCAN": {"cell_ang": [[5.051, 0.0, 0.0], [0.0, 3.571, 3.571], [0.0, -3.571, 3.571]], "atoms_ang": ["W 0.000 0.000 0.000", "W 2.525 0.000 3.571", "W 1.263 -1.786 1.786", "W 3.788 -1.786 1.786", "W 2.525 0.893 0.893", "W 2.525 2.679 2.679", "W 0.000 0.893 2.679", "W 0.000 -0.893 4.464"]}}, "path_r2SCAN": {"columns": ["strain_percent", "stress_GPa", "energy_meV_per_atom", "volume_change_percent", "strain_along_z_percent", "the_W–W_bond_that_stretches_most_ang"], "rows": ["0.0 | 0.0 | 0.0 | 0.0 | 0.0 | 2.823", "1.4 | 1.51 | 1.1 | 0.0 | 0.0 | 2.836", "3.5 | 3.77 | 6.6 | 0.0 | 0.0 | 2.855", "7.0 | 7.43 | 26.3 | 0.1 | 0.1 | 2.887", "10.5 | 11.0 | 58.7 | 0.3 | 0.2 | 2.92", "14.0 | 14.5 | 103.3 | 0.5 | 0.4 | 2.952", "17.5 | 17.6 | 159.3 | 0.8 | 0.7 | 2.985", "21.0 | 20.1 | 225.0 | 1.1 | 1.1 | 3.018", "24.5 | 21.5 | 297.0 | 1.5 | 1.4 | 3.049", "25.8 | 21.6 | 325.1 | 1.6 | 1.7 | 3.06", "28.0 | 21.3 | 370.4 | 1.8 | 2.0 | 3.078", "31.5 | 20.6 | 441.5 | 2.3 | 2.9 | 3.109"]}, "tests_of_stability_r2SCAN": {"columns": ["strain_percent", "lowest_phonon", "stiffness_of_the_softest_long_wave_GPa"], "rows": ["24.5 | 0.83 THz at Γ | 11.9"]}, "path_PBEsol_strain_percent_and_stress_GPa": "0.0 0.0; 1.4 1.44; 3.5 3.62; 7.0 7.24; 10.5 10.7; 14.0 14.1; 17.5 17.0; 21.0 19.3; 24.5 20.2; 28.0 20.0; 31.5 19.8", "path_RPBE_strain_percent_and_stress_GPa": "0.0 0.0; 1.4 1.37; 3.5 3.43; 7.0 6.82; 10.5 10.1; 14.0 13.2; 17.5 16.0; 21.0 18.1; 24.5 19.1; 28.0 18.8; 31.5 18.4", "at_the_highest_stress_r2SCAN": {"space_group": "C2/c (15)", "stresses_xx_yy_zz_yz_xz_xy_GPa_tension_positive": [-0.01, -0.01, -0.01, 0.0, 21.6, 0.0], "bonds_in_the_cell_with_their_lengths_unstrained_and_here_ang": ["4 W–W: 2.82 to 3.06", "4 W–W: 2.82 to 3.04", "4 W–W: 2.82 to 2.95", "2 W–W: 2.53 to 2.58", "2 W–W: 2.53 to 2.57", "2 W–W: 2.53 to 2.56", "4 W–W: 2.82 to 2.80", "8 W–W: 2.82 to 2.67"], "new_neighbours_ang": ["2 W–W: 2.74"], "structure": {"cell_ang": [[5.117, 0.0, 0.0], [0.922, 3.523, 3.631], [0.922, -3.523, 3.631]], "atoms_ang": ["W 0.000 0.000 0.000", "W 3.481 0.000 3.631", "W 1.741 -1.743 1.815", "W 4.299 -1.779 1.815", "W 2.767 0.882 0.908", "W 3.273 2.640 2.722", "W 0.714 0.882 2.722", "W 1.131 -0.882 4.539"]}}, "run_times": ["r²SCAN relaxation of the crystal, in VASP (8 atoms): 375 s on 32 vCPUs (AMD EPYC).", "r²SCAN relaxations along the path, in VASP, 2 runs (8 atoms): 1,167 to 1,210 s each on 32 vCPUs (AMD EPYC).", "r²SCAN single point at the peak, and a trial of moments, in VASP (8 atoms): 635 s on 32 vCPUs (AMD EPYC).", "r²SCAN phonons and stiffness of the unstrained crystal, in VASP (32 atoms): 2,871 s on 32 vCPUs (AMD EPYC).", "r²SCAN phonons and stiffness of the strained crystal, in VASP (16 atoms): 6,900 s on 32 vCPUs (AMD EPYC).", "PBEsol relaxation of the crystal, in VASP (8 atoms): 59 s on 32 vCPUs (AMD EPYC).", "PBEsol relaxations along the path, in VASP, 2 runs (8 atoms): 267 to 1,224 s each on 32 vCPUs (AMD EPYC, Intel Xeon).", "RPBE relaxation of the crystal, in VASP (8 atoms): 53 s on 32 vCPUs (AMD EPYC).", "RPBE relaxations along the path, in VASP (8 atoms): 1,333 s on 32 vCPUs (Intel Xeon)."]}